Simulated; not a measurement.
{"reaction": "GeCl4 + SiH3N(CH3)2 → GeCl3N(CH3)2 + SiH3Cl", "what": "Exchange of ligands in the gas: Cl on Ge changes places with N(CH3)2 on the Si of SiH3N(CH3)2.", "about": "One reaction of two uncharged molecules in the gas. The first is a precursor for atomic layer or chemical vapour deposition, a fragment of one or the product of its earlier exchanges, and the other a co-reactant, etchant, by-product or radical that it may meet. Such reactions run where doses overlap, and are only analogues of those on a surface. The reaction was listed by rule, so the same pair may react faster in another way, and its molecules may never have been made. Each is taken as a monomer, though some, such as BH3 and many of Al's, dimerise. Formulas show which atoms are joined, and no multiple bonds.", "method": {"program": "PySCF 2.15.1, in Gaussian basis sets with density fitting. Elements beyond Kr have scalar-relativistic core potentials, and lighter ones no relativity.", "search": "The learned potential OrbMol-v2 searched each molecule's shapes, conformers and spins. It sought the path from random guesses with the bonds half made, and by drawing the free molecules together, and followed each saddle down on both sides. Isomers of one complex are taken to interconvert freely.", "structures": "The lowest few forms of each molecule and the lowest path's saddles were relaxed in ωB97X-D3(BJ), in def2-TZVP with def2-SVP on C and H. So were that path's intermediates, and the reactants' complex and the deepest one where the potential binds them by over 34 kJ/mol, in one whole spin. That functional also gave the harmonic vibrations (by finite differences), the dipoles, the Mayer bond orders and the Hirshfeld charges, whose free atoms are spherical, spin-restricted Hartree–Fock ones.", "energies": "Single points on those structures in def2-TZVPD, with no counterpoise correction. ωB97M-V is the main method, and each molecule has the spin that is lowest in it. Open shells are unrestricted, and so is a singlet saddle, pair's complex or molecule with a partly filled d shell, where ωB97X-D3(BJ) finds that lower. Those states were tested for stability only in that functional, from which the others start. The d⁰ molecules of Cr, Ru and Os were tested too, unless a doubt says otherwise, but are taken as open shells only where all four functionals prefer that by 8 kJ/mol or more, since exact exchange favours it. Other singlet molecules are restricted and untested. r²SCAN has no exact exchange, and usually puts barriers too low. Spin–orbit coupling is left out, but for the levels of free O, OH and halogen atoms, which are from separate first-order PBE0 runs in our DFT code.", "CCSD(T)": "On restricted Hartree–Fock orbitals with a frozen core, in def2-TZVPP, plus MP2's change on going to def2-QZVPP. It isn't extrapolated to a complete basis. Transition metals' outer s and p shells, and the d shells of Ga to Br and In to I, are correlated in these valence bases with no counterpoise correction, which overbinds their saddles and complexes (by up to 26 kJ/mol, or 39%, in a few tests in MP2).", "thermal_terms": "Ideal gases at 1 bar, of rigid rotors with unscaled harmonic vibrations, each in one conformer. The entropy of modes under about 100 cm⁻¹ is damped by Grimme's formula. All the methods share these terms.", "rates": "Transition-state theory from the free reactants over each saddle, with Eckart's tunnelling. That is in series with their meeting, as hard spheres 5 Å across, and with the products' parting, by detailed balance with such a meeting (or for a single product, with its falling apart at kT/h). They're forward rates, in the limit of high pressure, with any complex in a steady state. An error of 10 kJ/mol changes one eightfold at 300 °C. The shared entropies' error can be tenfold too, and isn't in the spread."}, "known_errors": ["Against measurements on small molecules, ωB97M-V missed three of our five marks. Its reaction enthalpies are off by 7 kJ/mol on average (8%) in 27 cases with no transition metal, which passed, and by 20 (24%) in 14 with one, which missed. Its 16 rates of abstraction are off threefold on average, which passed. Its 12 other rates are off twentyfold, and their changes between like cases by 106%, which missed. The worst are its only two of transition metals: Ti(NMe2)4 with NH3 is ten million times too slow, for no known reason, and Fe(CO)4 with H2, which changes spin, 20,000 times too fast. Its 20 activation energies are off by 7 kJ/mol (42%), which missed. In that order CCSD(T), which lacks that Ti case, is off by 6%, 16%, elevenfold, eightfold and 21%. Four more cases have no calculated rate. Nearly all the rates are of silanes and germanes, and none is of Mo, W, Ru, Rh or Ir, nor of an exchange between centres, a silylation, an addition to an oxo or a transfer of O.", "In 47 random cases with a rate, most of them small, a separate search from other random starts gave one over ten times higher in 1 (2%), by 300,000 times, and over ten times lower in 2.", "DFT refines only the potential's lowest saddle for a stage, unless that fails. "], "molecules": {"GeCl4": {"spin": "singlet", "reacting_bonds": ["Ge–Cl 2.11 Å, order 1.12"], "charges_e": ["Ge +0.42"], "dipole_D": 0.0, "symmetry_number": 12}, "SiH3N(CH3)2": {"spin": "singlet", "reacting_bonds": ["Si–N 1.72 Å, order 1.11"], "charges_e": ["Si +0.34"], "dipole_D": 1.06, "symmetry_number": 1}, "GeCl3N(CH3)2": {"spin": "singlet", "reacting_bonds": ["Ge–N 1.80 Å, order 1.08"], "charges_e": ["Ge +0.45"], "dipole_D": 2.66, "symmetry_number": 1}, "SiH3Cl": {"spin": "singlet", "reacting_bonds": ["Si–Cl 2.05 Å, order 1.13"], "charges_e": ["Si +0.34"], "dipole_D": 1.34, "symmetry_number": 3}}, "reaction_enthalpy_at_298_K_kJ_mol": {"ωB97M-V": -11.5, "PW6B95-D3(BJ)": -9.4, "PBE0-D3(BJ)": -10.9, "r²SCAN-D4": -11.6, "CCSD(T)": -17.6, "range": "8.2 kJ/mol, 67% of their mean size", "signs": "agree"}, "of_which_zero_point_kJ_mol": 0.4, "reaction_entropy_at_298_K_J_mol_K": 1.0, "ωB97M-V_reaction_free_energy_at_1_bar_kJ_mol": {"100 °C": -11.6, "200 °C": -11.1, "300 °C": -10.7, "400 °C": -10.1}, "paths": [{"whole_spin": "singlet", "tries": 128, "path": "The lowest found. A lower one may exist.", "stages": [{"saddle_between": "the reactants' complex and the products' complex, by descents in DFT", "imaginary_mode_cm-1": "215i", "enthalpy_over_the_free_reactants_at_298_K_kJ_mol": {"ωB97M-V": 51.4, "PW6B95-D3(BJ)": 50.9, "PBE0-D3(BJ)": 48.8, "r²SCAN-D4": 51.6, "CCSD(T)": 52.4, "range": "3.6 kJ/mol, 7% of their mean size", "signs": "agree"}, "of_which_zero_point_kJ_mol": 10.1, "entropy_at_298_K_J_mol_K": -194.4, "parting": ["Ge–Cl 2.51 Å, order 0.47", "Si–N 1.99 Å, order 0.65"], "forming": ["Ge–N 1.94 Å, order 0.73", "Si–Cl 2.33 Å, order 0.65"], "charge_on_the_first_reactants_atoms_e": -0.13, "structure_Å": "Cl 0.00 0.00 0.00; Ge 1.26 -1.35 1.04; Cl 0.96 -3.13 -0.21; Cl 0.64 -2.29 2.85; Cl 1.94 0.55 2.52; C 3.92 -2.01 1.51; H 4.99 -1.87 1.30; H 3.63 -3.06 1.31; H 3.72 -1.78 2.57; N 3.14 -1.09 0.65; C 3.45 -1.35 -0.78; H 4.47 -0.98 -0.98; H 2.74 -0.81 -1.42; H 3.39 -2.42 -1.00; Si 3.71 0.77 1.02; H 5.05 0.33 0.50; H 4.21 1.74 2.04; H 2.99 1.45 -0.07"}]}], "rates": {"°C": [100, 200, 300, 400], "log10_rate_constant_cm3_per_molecule_and_s": {"ωB97M-V": [-23.8, -22.1, -21.0, -20.2], "PW6B95-D3(BJ)": [-23.7, -22.1, -21.0, -20.1], "PBE0-D3(BJ)": [-23.4, -21.8, -20.8, -20.0], "r²SCAN-D4": [-23.8, -22.1, -21.0, -20.2], "CCSD(T)": [-23.9, -22.2, -21.1, -20.3], "range": [0.5, 0.4, 0.3, 0.3]}, "ωB97M-V_log10_chance_per_collision": [-14.3, -12.6, -11.6, -10.8], "ωB97M-V_limited_at_300_°C_by": "a saddle", "ωB97M-V_tunnelling_factor_at_the_highest_saddle": [1.0, 1.0, 1.0, 1.0]}, "doubts": ["Some of these results are doubtful; see the notes after them."], "notes_on_the_results": {"doubts": ["On the potential the singlet saddle's descent towards the reactants stops in a strained form, about 25 kJ/mol over them. The way between the two wasn't sought, so the barrier may be higher."]}, "run_times": ["search over shapes, conformers and spins, with the learned potential OrbMol-v2, 4 runs (5 to 13 atoms): 12 to 25 s each on 4 vCPUs (AMD EPYC).", "ωB97X-D3(BJ) relaxations and vibrations, and single points in four functionals, in PySCF, 2 runs (5 to 13 atoms): 176 to 685 s each on 8 vCPUs (AMD EPYC).", "ωB97X-D3(BJ) relaxations and vibrations, and single points in four functionals, in PySCF, 2 runs (5 to 13 atoms): 37 to 245 s each on 4 vCPUs (AMD EPYC).", "search for a reaction's path, with the learned potential OrbMol-v2, 2 runs (18 atoms): 421 to 449 s each on 16 vCPUs (AMD EPYC).", "ωB97X-D3(BJ) saddle search and vibrations, and single points in four functionals, in PySCF (18 atoms): 2,921 s on 16 vCPUs (AMD EPYC).", "CCSD(T) in a triple-zeta basis, and MP2 in that and a quadruple-zeta one, in PySCF (18 atoms): 5,023 s on 32 vCPUs (AMD EPYC).", "CCSD(T) in a triple-zeta basis, and MP2 in that and a quadruple-zeta one, in PySCF, 2 runs (5 to 13 atoms): 247 to 349 s each on 8 vCPUs (AMD EPYC).", "CCSD(T) in a triple-zeta basis, and MP2 in that and a quadruple-zeta one, in PySCF (13 atoms): 1,924 s on 16 vCPUs (AMD EPYC).", "CCSD(T) in a triple-zeta basis, and MP2 in that and a quadruple-zeta one, in PySCF (5 atoms): 24 s on 4 vCPUs (AMD EPYC)."]}